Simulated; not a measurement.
{"material": "P-6m2 WC(10-10) on Imma Zn₂SnO₄(010) [spinel (110)]", "family": "metals on semiconductors and insulators", "design": {"substrate": "Zn2SnO4", "film": "WC", "fit": 1}, "method": "One abrupt interface between two stoichiometric slabs in vacuum, at 0 K, with the film strained to the substrate. Indices are on the axes of each space group's standard setting. Each crystal was relaxed beforehand in r²SCAN+rVV10 in VASP. The learned potential PET-MAD ranked its faces and endings, and with D3 chose the arrangement, and but for magnetic metals and some other magnets set the film's thinning and inner displacements and each slab's far face, which DFT holds as they are. r²SCAN+rVV10 in our DFT code (PAW, 480 eV, dipole correction) relaxed up to 6 Å on each side of the interface, and the same atoms of each slab alone, for up to three pairs of endings. The values are those of the pair with the highest work of separation less the cost of its two cuts, which is the potential's less what the bare slabs gain in DFT. Band edges are those of the unstrained bulk crystals in HSE06, plus any spin–orbit shift from r²SCAN in VASP, lined up by the atoms' potentials in each slab's middle, and followed to the interface along any field there.", "check_against_measurements": {"summary": "The barriers were compared with published measurements on 249 pairs, whatever face was measured and with a pair's two barriers related by its measured gap, and were 0.45 eV off for electrons and 0.53 for holes (root mean square), with the largest misses on wide gaps. Their differences between two substrates under one metal beat predicting none, though for electrons only narrowly without the gaps of over 5 eV, but those between two metals on one substrate didn't: they were 0.44 eV off against 0.38, though 70% of those measured at 0.2 eV or more had the right sign. The works were compared with those of 62 pairs, mostly from liquid drops on ceramics or glass and then raised by 28% (the median by which the solid metals' calculated surface energies exceed their liquids' measured surface tensions), and were 0.76 J/m² too high on average, most of all on nitrides, SiC and diamond, and their differences were worse than predicting none (1.04 against 0.54 J/m²). The dipole is unchecked. Where two metals' barriers were calculated to differ by 0.65 eV or more, the measured difference was typically a third of that, so a ranking of metals is the calculation's, and may not hold in real contacts. The 25 electron barriers that were calculated at 0.6 eV or less, with 1.5 eV or more for holes, were 0.5 eV too low on average. About a fifth of the library was added after this comparison: most of its magnets, ordered alloys and semimetals, every crystal of over 24 atoms, and those with Pr, Nd or a noble gas. Eleven electron barriers with those metals, seven of them Cr's, were then 0.77 eV off, or 0.43 without Cr on BN, which was 2.2 eV too low. Three more were stopped unfinished.", "properties": {"electron barrier": {"bar": "missed, with an error in a change of substrate of 0.63 eV, against a bar of 0.40 and 1.31 for predicting no change", "least_change_taken_as_resolved": "0.65 eV"}, "hole barrier": {"bar": "missed, with an error in a change of substrate of 0.80 eV, against a bar of 0.40 and 1.71 for predicting no change", "least_change_taken_as_resolved": "0.8 eV"}}, "failed": {"a barrier's change between two metals on one substrate": "an error of 0.44 eV, against a bar of 0.40 and 0.38 for predicting no change", "work of separation": "an error in a change of 1.04 J/m², against a bar of 0.45 and 0.54 for predicting no change"}}, "known_limit": "Against measurements of liquid metals on crystals with a gap, this method's works of separation did worse than predicting no change. They are those of ideal, clean faces, and can be many times the measured ones, above all on diamond, SiC and nitrides. Our DFT code often warns that a k-mesh, which is shifted off Γ, lacks the crystal's symmetry. For 107 bulk crystals with that warning, the HSE06 gaps were within 0.1 eV of VASP's. Its effect on the slabs is untested.", "warnings": ["Zn₂SnO₄ is a small ordered cell, which stands for a crystal whose mixed atoms are usually disordered. Its gap and band edges may differ from a random one's by a few tenths of an eV.", "Nothing tests how far the two crystals would react in time, or whether this interface could be grown. Other faces, endings or oxygen contents can give very different values."], "caution": "Some of these results are doubtful; see the notes after them.", "substrate": {"formula": "Zn2SnO4", "space_group": "Imma", "lattice_lengths_A": [5.984, 6.236, 8.66], "face": "(010)", "cells_in_the_ending": 1, "outer_planes_before_relaxing": "Sn₂O₄, Zn₄O₄ at 1.7 Å", "on_the_relaxed_bare_face": "each element's outermost atom lies at a depth of 0.0 Å for O, 0.2 Å for Sn and 1.5 Å for Zn", "hse06_gap_eV": 2.82, "r2scan_rvv10_gap_without_spin_orbit_coupling_eV": 1.53, "spin_orbit_coupling_included": true, "bare_ionisation_energy_eV": 7.07, "bare_electron_affinity_eV": 4.26}, "film": {"formula": "WC", "space_group": "P-6m2", "lattice_lengths_A": [2.905, 2.905, 2.833], "face": "(10-10)", "cells_in_the_ending": 1, "outer_planes_before_relaxing": "C, W at 0.8 Å, C at 2.5 Å", "on_the_relaxed_bare_face": "each element's outermost atom lies at a depth of 0.0 Å for C and 0.6 Å for W", "note": "The lattice lengths are the unstrained crystal's, and the bare levels the strained film's.", "bare_work_function_eV": 5.35}, "fit": "6 cells of WC(10-10) on 1 of Zn₂SnO₄(010), with [1-210] along [100], in 51.8 Å² and 172 atoms; the film is strained by +3.0% and +1.9% in the plane and −1.4% along its normal", "values": {"electron_barrier_eV": 0.05, "hole_barrier_eV": 2.77, "work_of_separation_J_per_m2": 2.32, "shortest_distance_across_A": 1.41, "interface_dipole_eV": 1.04}, "standard_errors": {"electron_barrier_eV": 0.2, "hole_barrier_eV": 0.2, "interface_dipole_eV": 0.2}, "definitions": {"electron_barrier_eV": "The substrate's conduction edge less the Fermi level.", "hole_barrier_eV": "The Fermi level less the substrate's valence edge.", "work_of_separation_J_per_m2": "The energy to part the interface into two relaxed slabs, with the film still strained.", "shortest_distance_across_A": "The shortest distance between an atom of the substrate and one of the film.", "interface_dipole_eV": "How far joining raises the film's levels against the substrate's, from where a common vacuum level puts them.", "standard_errors": "Rough allowances for tied endings, a field in a slab, charge in r²SCAN's bands or a semimetal's gap on the k-mesh. They aren't statistical, and leave out the method's own error."}, "search": ["the learned potential PET-MAD, with D3's dispersion, relaxed 32 placings of 2 pairs of endings, and has a work of separation of 1.88 J/m² for this one", "Zn₂SnO₄ ends, before relaxing and in one cell of its face, in Sn₂O₄, Zn₄O₄ at 1.7 Å", "WC ends, before relaxing and in one cell of its face, in C, W at 0.8 Å, C at 2.5 Å", "Zn₂SnO₄'s indices are on its ordered cell's axes, and its (010) is the (110) face of its parent spinel"], "other_endings": ["in the same DFT with Zn₂SnO₄ ending in Zn₄O₄, Sn₂O₄ at 1.6 Å, which ranks 0.86 J/m² behind: electron barrier 0.64 eV, hole barrier 2.18 eV, dipole +0.39 eV and work of separation 1.46 J/m², with a bare ionisation energy of 7.14 eV for Zn₂SnO₄ and C–O nearest across (its joined cell's furthest atom, of O, moved 0.62 Å)"], "bonding": "shortest distance across 1.41 Å (C–O, the film's atom first); contacts within 1.17 times their covalent radii and 0.7 Å of both atoms' shortest: C–O 3.9 per nm² at 1.41 Å, C–Sn 3.9 per nm² at 2.09 Å", "structure": {"cell_A": [[5.984, 0.0, 0.0], [0.0, 8.66, 0.0], [0.0, 0.0, 50.4]], "symbols": "Zn Zn Zn Zn O O O O O O Sn Sn O O Zn Zn Zn Zn O O O O O O Sn Sn O O Zn Zn Zn Zn O O O O O O Sn Sn O O Zn Zn Zn Zn O O O O O O Sn Sn O O Zn Zn Zn Zn O O O O O O Sn Sn O O Zn Zn Zn Zn O O O O O O Sn Sn O O Zn Zn Zn Zn O O O O O O Sn Sn O O Zn Zn Zn Zn O O O O O O Sn Sn O O W C W C W C W C W C W C W C W C W C W C W C W C W C W C W C W C W C W C W C W C W C W C W C W C W C W C W C W C W C W C", "substrate_atoms": 112, "positions_from_the_learned_potential_A": [[1.5, 6.5, 7.63], [4.49, 6.49, 7.63], [0.0, 3.57, 7.82], [2.99, 0.75, 7.82], [1.45, 8.42, 7.39], [1.54, 4.57, 7.39], [4.53, 8.42, 7.39], [4.45, 4.57, 7.39], [2.99, 6.36, 8.94], [0.0, 6.63, 8.94], [2.99, 4.29, 8.78], [0.0, 0.03, 8.78], [2.99, 2.26, 8.97], [5.98, 2.07, 8.97], [4.49, 2.16, 10.48], [1.5, 2.16, 10.48], [2.99, 7.51, 10.52], [0.0, 5.48, 10.52], [4.38, 4.27, 10.43], [4.59, 0.06, 10.43], [1.6, 4.27, 10.43], [1.39, 0.06, 10.43], [5.98, 2.04, 11.91], [2.99, 2.29, 11.91], [0.0, 0.0, 11.99], [2.99, 4.33, 11.99], [0.0, 6.62, 12.1], [2.99, 6.37, 12.1], [1.5, 6.49, 13.55], [4.49, 6.49, 13.55], [0.0, 3.11, 13.55], [2.99, 1.22, 13.55], [1.4, 8.65, 13.55], [1.59, 4.34, 13.55], [4.59, 8.65, 13.55], [4.39, 4.34, 13.55], [2.99, 6.37, 15.0], [5.98, 6.62, 15.0], [2.99, 4.33, 15.11], [5.98, 0.0, 15.11], [2.99, 2.29, 15.21], [5.98, 2.04, 15.21], [4.49, 2.16, 16.67], [1.5, 2.16, 16.67], [2.99, 7.44, 16.67], [0.0, 5.55, 16.67], [4.39, 4.32, 16.67], [4.59, 0.01, 16.67], [1.59, 4.32, 16.67], [1.4, 0.01, 16.67], [0.0, 2.04, 18.12], [2.99, 2.29, 18.12], [0.0, 0.0, 18.23], [2.99, 4.33, 18.23], [5.98, 6.62, 18.33], [2.99, 6.37, 18.33], [1.5, 6.49, 19.78], [4.49, 6.49, 19.78], [5.98, 3.11, 19.78], [2.99, 1.22, 19.78], [1.4, 8.65, 19.78], [1.59, 4.34, 19.78], [4.59, 8.65, 19.78], [4.39, 4.34, 19.78], [2.99, 6.37, 21.24], [5.98, 6.62, 21.24], [2.99, 4.33, 21.34], [0.0, 0.0, 21.34], [2.99, 2.29, 21.45], [0.0, 2.04, 21.45], [4.49, 2.16, 22.9], [1.5, 2.16, 22.9], [2.99, 7.44, 22.9], [0.0, 5.55, 22.9], [4.39, 4.32, 22.9], [4.59, 0.01, 22.9], [1.59, 4.32, 22.9], [1.4, 0.01, 22.9], [0.0, 2.04, 24.36], [2.99, 2.29, 24.36], [0.0, 0.0, 24.46], [2.99, 4.33, 24.46], [0.0, 6.62, 24.57], [2.99, 6.37, 24.57], [1.52, 6.51, 26.03], [4.51, 6.48, 26.03], [5.98, 3.08, 26.02], [2.99, 1.24, 26.02], [1.41, 0.02, 26.01], [1.58, 4.32, 26.02], [4.58, 0.01, 26.03], [4.4, 4.31, 26.01], [3.03, 6.29, 27.5], [0.04, 6.69, 27.48], [2.99, 4.21, 27.53], [0.01, 0.12, 27.53], [2.98, 2.19, 27.76], [0.0, 2.13, 27.76], [4.52, 2.13, 29.31], [1.53, 2.19, 29.31], [3.04, 7.6, 28.99], [0.02, 5.36, 28.94], [4.39, 4.16, 29.06], [4.66, 0.1, 29.16], [1.66, 4.25, 29.16], [1.41, 0.14, 29.07], [0.13, 1.96, 30.88], [3.12, 2.39, 30.88], [0.14, 7.92, 30.46], [3.15, 5.04, 30.46], [4.83, 6.36, 30.28], [1.86, 6.64, 30.41], [4.69, 0.74, 43.01], [0.21, 2.19, 42.34], [0.21, 0.75, 40.63], [4.7, 2.19, 39.79], [4.7, 0.74, 38.14], [0.22, 2.19, 37.32], [0.22, 0.75, 35.65], [4.7, 2.18, 34.82], [4.68, 0.73, 33.18], [0.21, 2.14, 32.25], [1.7, 0.74, 43.01], [3.2, 2.19, 42.34], [3.2, 0.75, 40.63], [1.71, 2.19, 39.79], [1.71, 0.74, 38.14], [3.21, 2.19, 37.32], [3.21, 0.75, 35.65], [1.71, 2.18, 34.82], [1.74, 0.73, 33.18], [3.2, 2.22, 32.25], [4.69, 3.63, 43.01], [0.21, 5.07, 42.34], [0.21, 3.63, 40.63], [4.7, 5.07, 39.79], [4.7, 3.63, 38.14], [0.22, 5.07, 37.32], [0.22, 3.62, 35.65], [4.71, 5.07, 34.86], [4.74, 3.64, 33.18], [0.22, 5.04, 32.63], [1.7, 3.63, 43.01], [3.2, 5.07, 42.34], [3.2, 3.63, 40.63], [1.71, 5.07, 39.79], [1.71, 3.63, 38.14], [3.21, 5.07, 37.32], [3.21, 3.63, 35.65], [1.71, 5.08, 34.85], [1.68, 3.64, 33.18], [3.22, 5.02, 32.55], [4.69, 6.52, 43.01], [0.21, 7.96, 42.34], [0.21, 6.52, 40.63], [4.7, 7.96, 39.79], [4.7, 6.52, 38.14], [0.22, 7.96, 37.32], [0.22, 6.52, 35.65], [4.7, 7.95, 34.86], [4.71, 6.51, 33.18], [0.22, 8.0, 32.54], [1.7, 6.52, 43.01], [3.2, 7.96, 42.34], [3.2, 6.52, 40.63], [1.71, 7.96, 39.79], [1.71, 6.52, 38.14], [3.21, 7.96, 37.32], [3.21, 6.51, 35.65], [1.71, 7.95, 34.85], [1.72, 6.52, 33.16], [3.22, 7.99, 32.64]], "relaxed_positions_A": [[1.5, 6.5, 7.63], [4.49, 6.49, 7.63], [0.0, 3.57, 7.82], [2.99, 0.75, 7.82], [1.45, 8.42, 7.39], [1.54, 4.57, 7.39], [4.53, 8.42, 7.39], [4.45, 4.57, 7.39], [2.99, 6.36, 8.94], [0.0, 6.63, 8.94], [2.99, 4.29, 8.78], [0.0, 0.03, 8.78], [2.99, 2.26, 8.97], [5.98, 2.07, 8.97], [4.49, 2.16, 10.48], [1.5, 2.16, 10.48], [2.99, 7.51, 10.52], [0.0, 5.48, 10.52], [4.38, 4.27, 10.43], [4.59, 0.06, 10.43], [1.6, 4.27, 10.43], [1.39, 0.06, 10.43], [5.98, 2.04, 11.91], [2.99, 2.29, 11.91], [0.0, 0.0, 11.99], [2.99, 4.33, 11.99], [0.0, 6.62, 12.1], [2.99, 6.37, 12.1], [1.5, 6.49, 13.55], [4.49, 6.49, 13.55], [0.0, 3.11, 13.55], [2.99, 1.22, 13.55], [1.4, 8.65, 13.55], [1.59, 4.34, 13.55], [4.59, 8.65, 13.55], [4.39, 4.34, 13.55], [2.99, 6.37, 15.0], [5.98, 6.62, 15.0], [2.99, 4.33, 15.11], [5.98, 0.0, 15.11], [2.99, 2.29, 15.21], [5.98, 2.04, 15.21], [4.49, 2.16, 16.67], [1.5, 2.16, 16.67], [2.99, 7.44, 16.67], [0.0, 5.55, 16.67], [4.39, 4.32, 16.67], [4.59, 0.01, 16.67], [1.59, 4.32, 16.67], [1.4, 0.01, 16.67], [0.0, 2.04, 18.12], [2.99, 2.29, 18.12], [0.0, 0.0, 18.23], [2.99, 4.33, 18.23], [5.98, 6.62, 18.33], [2.99, 6.37, 18.33], [1.5, 6.49, 19.78], [4.49, 6.49, 19.78], [5.98, 3.11, 19.78], [2.99, 1.22, 19.78], [1.4, 8.65, 19.78], [1.59, 4.34, 19.78], [4.59, 8.65, 19.78], [4.39, 4.34, 19.78], [2.99, 6.37, 21.24], [5.98, 6.62, 21.24], [2.99, 4.33, 21.34], [0.0, 0.0, 21.34], [2.99, 2.29, 21.45], [0.0, 2.04, 21.45], [4.49, 2.16, 22.9], [1.5, 2.16, 22.9], [2.99, 7.44, 22.9], [0.0, 5.55, 22.9], [4.39, 4.32, 22.9], [4.59, 0.01, 22.9], [1.59, 4.32, 22.9], [1.4, 0.01, 22.9], [0.0, 2.04, 24.36], [2.99, 2.29, 24.36], [0.0, 0.0, 24.46], [2.99, 4.33, 24.46], [0.0, 6.62, 24.57], [2.99, 6.37, 24.57], [1.53, 6.51, 26.05], [4.52, 6.48, 26.05], [5.99, 3.1, 26.03], [3.0, 1.23, 26.03], [1.41, 0.02, 26.0], [1.6, 4.32, 26.02], [4.59, 0.01, 26.02], [4.4, 4.31, 26.0], [3.04, 6.28, 27.48], [0.05, 6.71, 27.49], [3.01, 4.2, 27.53], [0.02, 0.14, 27.53], [3.0, 2.19, 27.75], [0.01, 2.15, 27.75], [4.53, 2.15, 29.34], [1.54, 2.18, 29.34], [3.06, 7.6, 29.02], [0.06, 5.39, 29.01], [4.41, 4.17, 29.06], [4.66, 0.13, 29.13], [1.67, 4.21, 29.13], [1.42, 0.16, 29.07], [0.11, 1.95, 30.89], [3.1, 2.4, 30.89], [0.13, 7.95, 30.46], [3.12, 5.04, 30.46], [4.74, 6.42, 30.25], [1.75, 6.57, 30.25], [4.67, 0.73, 42.99], [0.18, 2.17, 42.32], [0.18, 0.73, 40.61], [4.67, 2.17, 39.77], [4.67, 0.73, 38.12], [0.19, 2.17, 37.3], [0.19, 0.73, 35.63], [4.67, 2.17, 34.79], [4.64, 0.72, 33.17], [0.17, 2.12, 32.29], [1.67, 0.73, 42.99], [3.17, 2.17, 42.32], [3.18, 0.73, 40.61], [1.68, 2.17, 39.77], [1.68, 0.73, 38.12], [3.18, 2.17, 37.3], [3.18, 0.73, 35.63], [1.68, 2.17, 34.79], [1.71, 0.72, 33.16], [3.17, 2.22, 32.29], [4.67, 3.62, 42.99], [0.18, 5.06, 42.32], [0.18, 3.62, 40.61], [4.67, 5.06, 39.77], [4.67, 3.62, 38.12], [0.19, 5.06, 37.3], [0.19, 3.62, 35.63], [4.68, 5.07, 34.83], [4.71, 3.63, 33.16], [0.19, 5.02, 32.53], [1.67, 3.62, 42.99], [3.17, 5.06, 42.32], [3.18, 3.62, 40.61], [1.68, 5.06, 39.77], [1.68, 3.62, 38.12], [3.18, 5.06, 37.3], [3.18, 3.61, 35.63], [1.68, 5.07, 34.83], [1.65, 3.63, 33.17], [3.18, 5.02, 32.54], [4.67, 6.5, 42.99], [0.18, 7.95, 42.32], [0.18, 6.5, 40.61], [4.67, 7.95, 39.77], [4.67, 6.5, 38.12], [0.19, 7.95, 37.3], [0.19, 6.5, 35.64], [4.68, 7.94, 34.83], [4.68, 6.5, 33.16], [0.19, 7.99, 32.54], [1.67, 6.5, 42.99], [3.17, 7.95, 42.32], [3.18, 6.5, 40.61], [1.68, 7.95, 39.77], [1.68, 6.5, 38.12], [3.18, 7.95, 37.3], [3.18, 6.5, 35.64], [1.68, 7.94, 34.82], [1.68, 6.5, 33.16], [3.18, 7.99, 32.53]], "largest_force_eV_per_A": 0.049}, "notes_on_the_results": {"warnings": ["The Fermi level has reached r²SCAN's own conduction band, whose carriers hold it back, so the barriers are less sure. The edges are read just behind the relaxed atoms.", "The joined cell has rearranged, moving an atom of O in Zn₂SnO₄ by 1.4 Å, and another search could end elsewhere."]}, "run_times": ["structure search with the learned potential PET-MAD and D3 (172 atoms): 556 s on 16 vCPUs (AMD EPYC).", "r²SCAN+rVV10 potentials and edges of a bulk crystal in our DFT code (14 atoms): 10 s on 16 vCPUs (AMD EPYC).", "HSE06 band edges of a bulk crystal in our DFT code (14 atoms): 15 s on 16 vCPUs (AMD EPYC).", "r²SCAN+rVV10 relaxation of a slab in our DFT code, 5 runs (60 to 172 atoms): 83 to 738 s each on 16 vCPUs (Intel Xeon).", "r²SCAN+rVV10 single point of a slab in our DFT code, 2 runs (172 atoms): 298 to 437 s each on 60 vCPUs (Intel Xeon).", "r²SCAN+rVV10 single point of a slab in our DFT code, 3 runs (60 to 112 atoms): 28 to 294 s each on 16 vCPUs (AMD EPYC, Intel Xeon)."]}